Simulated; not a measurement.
{"reaction": "HN(CH3)2 + cyclo[NHSiH2NHSiH2] → CH3N(CH3)SiH2NHSiH2NH2", "site": "cyclo[NHSiH2NHSiH2] stands for a silazane ring of two Si. The surface is silicon nitride.", "what": "Exchange, which opens the ring. It breaks H–N and Si–N, and makes H–N and Si–N.", "about": "In area-selective deposition, unwanted growth often starts at a few sites or flaws of the surface that should stay bare. This is one first reaction at such a site, of a precursor, a fragment of one, an inhibitor, a co-reactant or a by-product. The second reactant is a small molecule that stands for one site of a surface, and its other groups only cap the bonds that would go on into the solid. It's free in the gas, so it lacks the solid's stiffness, crowding and neighbouring sites, and a cap that bends round and binds can set a value or a trend. Each molecule is taken as a monomer, though some dimerise, as many of Al's do. The entropies and rates are those of two free molecules, so they don't give a chance of sticking to a surface. The reaction was listed by rule, so the same pair may react faster in another way, and its molecules may never have been made. A complex may be held by a cap, and needn't be the lowest. Formulas show which atoms were joined at the start, and no multiple bonds.", "method": {"program": "PySCF 2.15.1, in Gaussian basis sets with density fitting. Elements beyond Kr have scalar-relativistic core potentials, and lighter ones no relativity.", "search": "The learned potential OrbMol-v2 searched each molecule's shapes, conformers and spins. It sought the path from random guesses with the bonds half made, and by drawing the free molecules together, and followed each saddle down on both sides. Isomers of one complex are taken to interconvert freely.", "structures": "The lowest few forms of each molecule and the lowest path's saddles were relaxed in ωB97X-D3(BJ), in def2-TZVP with def2-SVP on C and H. So were that path's intermediates, and the reactants' complex and the deepest one where the potential binds them by over 34 kJ/mol, in one whole spin. That functional also gave the harmonic vibrations (by finite differences), the dipoles, the Mayer bond orders and the Hirshfeld charges, whose free atoms are spherical, spin-restricted Hartree–Fock ones.", "energies": "Single points on those structures in def2-TZVPD, with no counterpoise correction. ωB97M-V is the main method, and each molecule has the spin that is lowest in it. Open shells are unrestricted, and so is a singlet saddle, pair's complex or molecule with a partly filled d shell, where ωB97X-D3(BJ) finds that lower. Those states were tested for stability only in that functional, from which the others start. The d⁰ molecules of Cr, Ru and Os were tested too, unless a doubt says otherwise, but are taken as open shells only where all four functionals prefer that by 8 kJ/mol or more, since exact exchange favours it. Other singlet molecules are restricted and untested. r²SCAN has no exact exchange, and usually puts barriers too low. Spin–orbit coupling is left out, but for the levels of free O, OH and halogen atoms, which are from separate first-order PBE0 runs in our DFT code.", "CCSD(T)": "On restricted Hartree–Fock orbitals with a frozen core, in def2-TZVPP, plus MP2's change on going to def2-QZVPP. It isn't extrapolated to a complete basis. Transition metals' outer s and p shells, and the d shells of Ga to Br and In to I, are correlated in these valence bases with no counterpoise correction, which overbinds their saddles and complexes (by up to 26 kJ/mol, or 39%, in a few tests in MP2).", "thermal_terms": "Ideal gases at 1 bar, of rigid rotors with unscaled harmonic vibrations, each in one conformer. The entropy of modes under about 100 cm⁻¹ is damped by Grimme's formula. All the methods share these terms.", "rates": "Transition-state theory from the free reactants over each saddle, with Eckart's tunnelling. That is in series with their meeting, as hard spheres 5 Å across, and with the products' parting, by detailed balance with such a meeting (or for a single product, with its falling apart at kT/h). They're forward rates, in the limit of high pressure, with any complex in a steady state. An error of 10 kJ/mol changes one eightfold at 300 °C. The shared entropies' error can be tenfold too, and isn't in the spread."}, "known_errors": ["Against measurements on small molecules, ωB97M-V missed three of our five marks. Its reaction enthalpies are off by 7 kJ/mol on average (8%) in 27 cases with no transition metal, which passed, and by 20 (24%) in 14 with one, which missed. Its 16 rates of abstraction are off threefold on average, which passed. Its 12 other rates are off twentyfold, and their changes between like cases by 106%, which missed. The worst are its only two of transition metals: Ti(NMe2)4 with NH3 is ten million times too slow, for no known reason, and Fe(CO)4 with H2, which changes spin, 20,000 times too fast. Its 20 activation energies are off by 7 kJ/mol (42%), which missed. In that order CCSD(T), which lacks that Ti case, is off by 6%, 16%, elevenfold, eightfold and 21%. Four more cases have no calculated rate. Nearly all the rates are of silanes and germanes, and none is of Mo, W, Ru, Rh or Ir, nor of an exchange between centres, a silylation, an addition to an oxo or a transfer of O.", "In 47 random cases with a rate, most of them small, a separate search from other random starts gave one over ten times higher in 1 (2%), by 300,000 times, and over ten times lower in 2.", "DFT refines only the potential's lowest saddle for a stage, unless that fails. ", "No site's model was checked against a measurement on a surface. So a small difference between two sites may be chance."], "molecules": {"HN(CH3)2": {"spin": "singlet", "reacting_bonds": ["H–N 1.01 Å, order 0.98"], "dipole_D": 1.07, "symmetry_number": 1}, "cyclo[NHSiH2NHSiH2]": {"spin": "singlet", "reacting_bonds": ["Si–N 1.73 Å, order 1.05"], "charges_e": ["Si +0.42"], "dipole_D": 0.0, "symmetry_number": 4}, "CH3N(CH3)SiH2NHSiH2NH2": {"spin": "singlet", "reacting_bonds": ["H–N 1.01 Å, order 0.95", "Si–N 1.71 Å, order 1.16"], "charges_e": ["Si +0.39"], "dipole_D": 0.96, "symmetry_number": 1}}, "the_parted_bond_in_the_product": "H–N 4.19 Å, order 0.00", "reaction_enthalpy_at_298_K_kJ_mol": {"ωB97M-V": -95.5, "PW6B95-D3(BJ)": -86.6, "PBE0-D3(BJ)": -94.8, "r²SCAN-D4": -96.4, "CCSD(T)": -94.7, "range": "9.8 kJ/mol, 10% of their mean size", "signs": "agree"}, "of_which_zero_point_kJ_mol": 3.0, "reaction_entropy_at_298_K_J_mol_K": -135.8, "ωB97M-V_reaction_free_energy_at_1_bar_kJ_mol": {"100 °C": -43.9, "200 °C": -29.2, "300 °C": -14.6, "400 °C": -0.1}, "paths": [{"whole_spin": "singlet", "tries": 128, "path": "The lowest found. A lower one may exist.", "stages": [{"saddle_between": "the reactants' complex and the product, by descents in DFT", "imaginary_mode_cm-1": "521i", "enthalpy_over_the_free_reactants_at_298_K_kJ_mol": {"ωB97M-V": 33.2, "PW6B95-D3(BJ)": 39.0, "PBE0-D3(BJ)": 23.7, "r²SCAN-D4": 21.2, "CCSD(T)": 31.9, "range": "17.8 kJ/mol, 60% of their mean size", "signs": "agree"}, "of_which_zero_point_kJ_mol": -1.1, "entropy_at_298_K_J_mol_K": -169.1, "parting": ["H–N 1.14 Å, order 0.67", "Si–N 2.39 Å, order 0.34"], "forming": ["H–N 1.51 Å, order 0.31", "Si–N 1.86 Å, order 0.74"], "charge_on_the_first_reactants_atoms_e": 0.29, "structure_Å": "C 0.00 0.00 0.00; H -0.73 0.67 0.48; H -0.30 -0.15 -1.05; H 0.00 -0.97 0.52; N 1.34 0.60 0.03; H 1.48 1.39 -0.76; C 1.77 1.01 1.38; H 1.83 0.13 2.04; H 1.05 1.73 1.80; H 2.76 1.48 1.31; N 2.23 1.65 -2.05; H 1.75 1.79 -2.93; Si 3.91 1.79 -1.98; H 4.51 2.96 -1.26; H 4.61 1.72 -3.30; N 4.13 0.36 -1.00; H 4.93 0.06 -0.47; Si 2.61 -0.40 -0.89; H 2.82 -1.49 0.13; H 1.93 -1.09 -2.01"}], "lowest_complexes_found": [{"what": "the reactants' complex", "enthalpy_over_the_free_reactants_at_298_K_kJ_mol": {"ωB97M-V": -32.8, "PW6B95-D3(BJ)": -30.1, "PBE0-D3(BJ)": -34.2, "r²SCAN-D4": -34.4, "range": "4.3 kJ/mol, 13% of their mean size", "signs": "agree"}, "entropy_at_298_K_J_mol_K": -154.9, "parting": ["H–N 1.01 Å, order 0.96", "Si–N 1.75 Å, order 1.00"], "forming": ["H–N 2.82 Å, order 0.00", "Si–N 2.28 Å, order 0.31"], "charge_on_the_first_reactants_atoms_e": 0.23}]}], "rates": {"°C": [100, 200, 300, 400], "log10_rate_constant_cm3_per_molecule_and_s": {"ωB97M-V": [-19.9, -18.7, -18.0, -17.4], "PW6B95-D3(BJ)": [-20.7, -19.4, -18.5, -17.8], "PBE0-D3(BJ)": [-18.5, -17.7, -17.1, -16.6], "r²SCAN-D4": [-18.2, -17.4, -16.9, -16.5], "CCSD(T)": [-19.7, -18.6, -17.8, -17.3], "range": [2.5, 2.0, 1.6, 1.3]}, "ωB97M-V_log10_chance_per_collision": [-10.5, -9.4, -8.7, -8.1], "ωB97M-V_limited_at_300_°C_by": "a saddle", "ωB97M-V_tunnelling_factor_at_the_highest_saddle": [1.2, 1.1, 1.1, 1.1]}, "doubts": ["Some of these results are doubtful; see the notes after them."], "notes_on_the_results": {"doubts": ["cyclo[NHSiH2NHSiH2] has an imaginary mode, of 164i cm⁻¹, which is counted as real. A lower structure may lie near."]}, "run_times": ["search over shapes, conformers and spins, with the learned potential OrbMol-v2, 3 runs (10 to 20 atoms): 25 to 89 s each on 4 vCPUs (AMD EPYC, Intel Xeon).", "ωB97X-D3(BJ) relaxations and vibrations, and single points in four functionals, in PySCF (10 atoms): 95 s on 4 vCPUs (AMD EPYC).", "ωB97X-D3(BJ) relaxations and vibrations, and single points in four functionals, in PySCF, 2 runs (10 to 20 atoms): 187 to 1,125 s each on 8 vCPUs (AMD EPYC).", "search for a reaction's path, with the learned potential OrbMol-v2, 2 runs (20 atoms): 359 to 370 s each on 16 vCPUs (Intel Xeon).", "ωB97X-D3(BJ) saddle search and vibrations, and single points in four functionals, in PySCF (20 atoms): 2,027 s on 8 vCPUs (AMD EPYC).", "ωB97X-D3(BJ) relaxation of a complex, its vibrations, and single points in four functionals, in PySCF (20 atoms): 1,315 s on 8 vCPUs (AMD EPYC).", "CCSD(T) in a triple-zeta basis, and MP2 in that and a quadruple-zeta one, in PySCF, 2 runs (20 atoms): 1,825 to 2,847 s each on 32 vCPUs (AMD EPYC).", "CCSD(T) in a triple-zeta basis, and MP2 in that and a quadruple-zeta one, in PySCF (10 atoms): 91 s on 4 vCPUs (AMD EPYC).", "CCSD(T) in a triple-zeta basis, and MP2 in that and a quadruple-zeta one, in PySCF (10 atoms): 264 s on 8 vCPUs (AMD EPYC)."]}